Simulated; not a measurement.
{"material": "amorphous Si₈₆Sc₁₄ oxide", "family": "silicate, aluminate and oxynitride glasses", "design": {"Al": 0, "Mg": 0, "Sr": 0, "La": 0, "Y": 0, "Sc": 14, "Ta": 0, "Ti": 0, "nitrogen": 0}, "nominal_atomic_percent": {"Si": 29.35, "Sc": 4.78, "O": 65.87}, "method": "One small cell of this glass, which a learned potential quenched from the melt. r²SCAN in the DFT code relaxed the atoms without spin, in a cell whose volume the potential had set, and HSE06 was run on the result. A gap lies between a cell's highest filled and lowest empty levels at Γ, so tail and defect states count. The formation energy is from the elements' crystals and O₂ and N₂ molecules, with no correction. The quench is many orders of magnitude faster than any real melt's, and the glass has no hydrogen or pores, so a deposited film may be denser or lighter. This composition may crystallise or unmix when it is really melted.", "check_against_measurements": "None of these values has been checked against measurements.", "atoms_in_the_cell": {"O": 54, "Sc": 4, "Si": 24}, "shows_crystalline_order": false, "formation_energy_ev_per_atom": -2.957, "r2scan_gap_ev": 4.066, "hse06_gap_ev": 5.491, "relaxation": {"converged": true, "steps": 7, "energy_change_ev": -0.107, "largest_force_left_ev_per_angstrom": 0.024}, "structure_from_the_learned_potential": {"cubic_cell_side_angstrom": 10.702, "positions_angstrom": {"O": [[6.675, 4.528, 9.072], [0.927, 8.239, 0.711], [0.116, 4.523, 1.63], [4.473, 9.245, 9.177], [10.0, 2.512, 5.642], [0.151, 7.004, 7.839], [8.253, 4.624, 2.567], [4.945, 4.553, 6.22], [6.772, 2.47, 2.209], [2.811, 0.087, 7.616], [1.765, 1.387, 1.28], [1.301, 9.021, 6.576], [1.873, 6.403, 2.198], [7.73, 9.057, 6.145], [7.343, 6.785, 7.759], [10.194, 4.678, 6.832], [8.754, 4.298, 10.61], [0.191, 5.232, 4.043], [2.786, 8.828, 2.606], [0.686, 4.757, 9.132], [2.524, 4.115, 3.017], [10.686, 2.447, 10.656], [9.07, 8.674, 10.564], [3.498, 9.825, 5.189], [2.124, 5.515, 6.882], [6.74, 0.081, 1.396], [0.455, 9.321, 9.106], [2.433, 3.029, 9.976], [5.343, 4.483, 2.773], [9.058, 1.593, 1.525], [7.286, 2.145, 10.325], [3.73, 0.857, 10.086], [5.272, 9.301, 3.348], [4.897, 6.612, 8.928], [7.126, 6.81, 10.298], [9.544, 0.095, 5.133], [6.8, 0.592, 5.422], [8.002, 6.515, 5.248], [5.265, 0.494, 7.716], [7.068, 8.208, 1.657], [4.386, 2.524, 4.134], [3.434, 7.564, 0.332], [3.681, 7.264, 4.529], [8.615, 3.014, 8.133], [10.598, 10.574, 0.759], [0.118, 1.525, 3.15], [5.596, 7.819, 6.22], [2.555, 7.719, 8.506], [0.498, 2.475, 8.067], [1.33, 0.73, 5.418], [9.162, 6.547, 1.235], [7.825, 9.732, 3.561], [7.231, 3.678, 4.596], [4.015, 2.644, 1.406]], "Sc": [[9.104, 4.934, 4.804], [3.928, 6.172, 6.217], [5.618, 2.868, 5.607], [5.553, 9.93, 6.25]], "Si": [[6.659, 9.541, 2.457], [8.111, 7.592, 0.583], [0.048, 1.401, 1.347], [10.634, 1.239, 4.712], [2.253, 7.767, 1.469], [6.843, 3.843, 3.012], [9.965, 3.065, 7.199], [4.006, 3.427, 2.845], [0.883, 3.167, 9.54], [1.195, 5.059, 2.786], [7.844, 3.465, 9.538], [2.2, 10.313, 6.176], [6.497, 6.151, 8.988], [9.288, 4.943, 1.289], [2.971, 1.94, 0.38], [3.854, 7.773, 9.483], [0.73, 5.488, 7.654], [3.801, 8.712, 3.878], [8.039, 10.289, 5.045], [1.095, 8.301, 8.026], [7.52, 1.52, 1.144], [4.055, 0.073, 8.712], [7.207, 7.448, 6.276], [10.604, 9.226, 10.649]]}}, "structure_relaxed_by_dft": {"cubic_cell_side_angstrom": 10.702, "positions_angstrom": {"O": [[6.675, 4.511, 9.073], [0.932, 8.242, 0.689], [0.117, 4.553, 1.626], [4.47, 9.233, 9.169], [9.99, 2.435, 5.68], [0.143, 6.979, 7.835], [8.273, 4.639, 2.598], [4.974, 4.658, 6.215], [6.781, 2.496, 2.211], [2.811, 0.041, 7.629], [1.764, 1.423, 1.316], [1.331, 8.96, 6.557], [1.865, 6.437, 2.224], [7.676, 9.04, 6.153], [7.331, 6.731, 7.736], [10.185, 4.647, 6.81], [8.724, 4.31, 10.641], [0.188, 5.247, 4.044], [2.797, 8.86, 2.582], [0.687, 4.739, 9.114], [2.521, 4.135, 2.99], [10.686, 2.455, 10.656], [9.077, 8.691, 10.556], [3.525, 9.813, 5.199], [2.103, 5.485, 6.85], [6.738, 0.097, 1.405], [0.464, 9.301, 9.075], [2.441, 3.017, 9.977], [5.354, 4.516, 2.754], [9.056, 1.573, 1.53], [7.281, 2.14, 10.327], [3.703, 0.828, 10.116], [5.279, 9.291, 3.328], [4.907, 6.608, 8.95], [7.153, 6.809, 10.28], [9.553, 0.018, 5.147], [6.806, 0.563, 5.431], [7.98, 6.537, 5.23], [5.257, 0.527, 7.753], [7.064, 8.226, 1.627], [4.391, 2.602, 4.147], [3.438, 7.57, 0.333], [3.68, 7.269, 4.49], [8.637, 3.013, 8.159], [10.627, 10.592, 0.699], [0.104, 1.495, 3.175], [5.557, 7.815, 6.251], [2.561, 7.683, 8.503], [0.515, 2.456, 8.074], [1.338, 0.681, 5.426], [9.157, 6.569, 1.247], [7.833, 9.715, 3.553], [7.216, 3.713, 4.599], [4.031, 2.652, 1.406]], "Sc": [[9.096, 4.982, 4.782], [3.874, 6.223, 6.195], [5.585, 2.983, 5.621], [5.579, 9.939, 6.291]], "Si": [[6.665, 9.548, 2.452], [8.121, 7.61, 0.573], [0.045, 1.399, 1.338], [10.63, 1.178, 4.731], [2.257, 7.785, 1.466], [6.844, 3.869, 3.011], [9.986, 3.036, 7.211], [4.019, 3.47, 2.825], [0.895, 3.16, 9.54], [1.194, 5.081, 2.782], [7.848, 3.46, 9.558], [2.215, 10.27, 6.186], [6.497, 6.137, 8.991], [9.287, 4.966, 1.301], [2.968, 1.946, 0.397], [3.855, 7.763, 9.484], [0.722, 5.468, 7.636], [3.809, 8.717, 3.854], [8.032, 10.255, 5.048], [1.103, 8.264, 8.016], [7.52, 1.526, 1.152], [4.05, 0.067, 8.737], [7.155, 7.429, 6.279], [10.617, 9.231, 10.62]]}}, "run_times": ["a learned potential's quench at 7 K/ps in LAMMPS, 4 melts to a run, 4 runs (399 to 401 atoms): 3,362 to 3,665 s each on 4 vCPUs (AMD EPYC).", "a learned potential's quench of 6 small cells in LAMMPS (79 atoms): 285 s on 4 vCPUs (AMD EPYC).", "r²SCAN relaxation, 6 runs (79 to 82 atoms): 41 to 97 s each on 16 vCPUs (AMD EPYC, Intel Xeon).", "r²SCAN single point, 6 runs (79 to 82 atoms): 6 to 11 s each on 16 vCPUs (AMD EPYC).", "HSE06 single point, 6 runs (79 to 82 atoms): 19 to 23 s each on 16 vCPUs (AMD EPYC, Intel Xeon)."]}